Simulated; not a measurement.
{"material": "F-43m GaN(110) on P-3m1 Mg₃Sb₂(10-11)", "family": "junctions of semiconductors and insulators", "design": {"substrate": "Mg3Sb2", "film": "GaN F-43m", "fit": 1}, "method": "One abrupt interface between two stoichiometric slabs in vacuum, at 0 K, with the film strained to the substrate. Indices are on the axes of each space group's standard setting. Each crystal was relaxed beforehand in r²SCAN+rVV10 in VASP. The learned potential PET-MAD ranked its faces and endings, and with D3 chose the arrangement, and but for magnetic metals and some other magnets set the film's thinning and inner displacements and each slab's far face, which DFT holds as they are. r²SCAN+rVV10 in our DFT code (PAW, 480 eV, dipole correction) relaxed up to 6 Å on each side of the interface, and the same atoms of each slab alone, for up to three pairs of endings. The values are those of the pair with the highest work of separation less the cost of its two cuts, which is the potential's less what the bare slabs gain in DFT. Band edges are those of the unstrained bulk crystals in HSE06, plus any spin–orbit shift from r²SCAN in VASP, lined up by the atoms' potentials in each slab's middle, and followed to the interface along any field there.", "check_against_measurements": {"summary": "The valence offsets were compared with published measurements on 103 pairs, whatever face was measured, and the conduction offsets on 40, many of them derived from measured gaps. They were 0.91 and 0.93 eV off (root mean square). Half of the valence offsets were within 0.38 eV, but 19 missed by over 1 eV, and the worst by 3.9 eV. Sorted afterwards, those with a face that is said to be made neutral by a partly filled plane, or with a warning of a field, did no better than predicting no change, and those with a gap of over 6 eV were about 1.2 eV off. The work and the dipole are unchecked. About a fifth of the library was added after this comparison: most of its magnets, ordered alloys and semimetals, every crystal of over 24 atoms, and those with Pr, Nd or a noble gas.", "properties": {"valence offset": {"bar": "missed, with a mean error in a change of 0.92 eV, against a bar of 0.35 and 1.76 for predicting no change", "least_change_taken_as_resolved": "0.95 eV"}, "conduction offset": {"bar": "missed, with a mean error in a change of 0.70 eV, against a bar of 0.35 and 1.42 for predicting no change", "least_change_taken_as_resolved": "0.95 eV"}}}, "known_limit": "Our DFT code often warns that a k-mesh, which is shifted off Γ, lacks the crystal's symmetry. For 107 bulk crystals with that warning, the HSE06 gaps were within 0.1 eV of VASP's. Its effect on the slabs is untested.", "warnings": ["Nothing tests how far the two crystals would react in time, or whether this interface could be grown. Other faces, endings or oxygen contents can give very different values."], "caution": "Some of these results are doubtful; see the notes after them.", "substrate": {"formula": "Mg3Sb2", "space_group": "P-3m1", "lattice_lengths_A": [4.559, 4.559, 7.203], "face": "(10-11)", "cells_in_the_ending": 1, "outer_planes_before_relaxing": "Mg, Sb at 0.7 Å, Mg at 1.0 Å, Sb at 1.4 Å", "on_the_relaxed_bare_face": "each element's outermost atom lies at a depth of 0.0 Å for Mg and 0.4 Å for Sb", "hse06_gap_eV": 0.52, "r2scan_rvv10_gap_without_spin_orbit_coupling_eV": 0.54, "spin_orbit_coupling_included": true, "bare_ionisation_energy_eV": 3.74, "bare_electron_affinity_eV": 3.22}, "film": {"formula": "GaN", "space_group": "F-43m", "lattice_lengths_A": [4.497, 4.497, 4.497], "face": "(110)", "cells_in_the_ending": 1, "outer_planes_before_relaxing": "GaN, GaN at 1.6 Å", "on_the_relaxed_bare_face": "each element's outermost atom lies at a depth of 0.0 Å for N and 0.2 Å for Ga", "note": "The lattice lengths are the unstrained crystal's, and the bare levels the strained film's.", "hse06_gap_eV": 3.0, "r2scan_rvv10_gap_without_spin_orbit_coupling_eV": 2.14, "spin_orbit_coupling_included": true, "bare_ionisation_energy_eV": 6.67, "bare_electron_affinity_eV": 3.67}, "fit": "5 cells of GaN(110) on 2 of Mg₃Sb₂(10-11), with [001] along [1-210], in 74.9 Å² and 190 atoms; the film is strained by +3.3% and +1.4% in the plane and −0.8% along its normal", "values": {"valence_offset_eV": -2.21, "conduction_offset_eV": 0.28, "work_of_separation_J_per_m2": 1.33, "shortest_distance_across_A": 2.04, "interface_dipole_eV": 0.72, "alignment": "straddling (type I), with the lower conduction edge in Mg₃Sb₂ and the higher valence edge in Mg₃Sb₂"}, "standard_errors": {}, "definitions": {"valence_offset_eV": "The film's valence edge less the substrate's.", "conduction_offset_eV": "The film's conduction edge less the substrate's.", "work_of_separation_J_per_m2": "The energy to part the interface into two relaxed slabs, with the film still strained.", "shortest_distance_across_A": "The shortest distance between an atom of the substrate and one of the film.", "interface_dipole_eV": "How far joining raises the film's levels against the substrate's, from where a common vacuum level puts them."}, "search": ["the learned potential PET-MAD, with D3's dispersion, relaxed 32 placings, and has a work of separation of 1.36 J/m² for this one", "Mg₃Sb₂ ends, before relaxing and in one cell of its face, in Mg, Sb at 0.7 Å, Mg at 1.0 Å, Sb at 1.4 Å", "GaN ends, before relaxing and in one cell of its face, in GaN, GaN at 1.6 Å"], "other_endings": [], "bonding": "shortest distance across 2.04 Å (N–Mg, the film's atom first); contacts within 1.17 times their covalent radii and 0.7 Å of both atoms' shortest: N–Mg 6.7 per nm² at 2.04–2.33 Å, Ga–Mg 2.7 per nm² at 2.60–2.71 Å, Ga–Sb 4.0 per nm² at 2.71–2.77 Å", "structure": {"cell_A": [[4.559, 0.0, 0.0], [0.0, 16.429, 0.0], [0.0, 0.0, 56.0]], "symbols": "Mg Sb Mg Sb Mg Mg Sb Mg Sb Mg Mg Sb Mg Sb Mg Mg Sb Mg Sb Mg Mg Sb Mg Sb Mg Mg Sb Mg Sb Mg Mg Sb Mg Sb Mg Mg Sb Mg Sb Mg Mg Sb Mg Sb Mg Mg Sb Mg Sb Mg Mg Sb Mg Sb Mg Mg Sb Mg Sb Mg Mg Sb Mg Sb Mg Mg Sb Mg Sb Mg Ga N Ga N Ga N Ga N Ga N Ga N Ga N Ga N Ga N Ga N Ga N Ga N Ga N Ga N Ga N Ga N Ga N Ga N Ga N Ga N Ga N Ga N Ga N Ga N Ga N Ga N Ga N Ga N Ga N Ga N Ga N Ga N Ga N Ga N Ga N Ga N Ga N Ga N Ga N Ga N Ga N Ga N Ga N Ga N Ga N Ga N Ga N Ga N Ga N Ga N Ga N Ga N Ga N Ga N Ga N Ga N Ga N Ga N Ga N Ga N", "substrate_atoms": 70, "positions_from_the_learned_potential_A": [[4.56, 1.53, 7.15], [2.28, 3.07, 7.52], [4.56, 5.12, 8.21], [2.28, 7.11, 8.16], [2.28, 0.37, 9.0], [2.28, 3.33, 10.35], [4.56, 4.88, 11.08], [2.28, 7.0, 11.29], [2.28, 0.79, 11.79], [0.0, 2.31, 12.46], [4.56, 5.25, 13.84], [2.28, 6.77, 14.51], [2.28, 0.62, 14.88], [4.56, 2.69, 15.25], [2.28, 4.21, 15.92], [2.28, 7.15, 17.31], [2.28, 0.45, 17.98], [0.0, 2.52, 18.34], [2.28, 4.59, 18.71], [0.0, 6.1, 19.38], [2.28, 0.84, 20.77], [0.0, 2.35, 21.44], [2.28, 4.42, 21.81], [4.56, 6.49, 22.17], [2.28, 8.0, 22.84], [4.56, 2.73, 24.23], [2.28, 4.16, 24.76], [0.06, 6.62, 25.21], [0.02, 0.08, 25.61], [2.3, 1.63, 26.23], [2.3, 4.81, 27.47], [0.0, 6.17, 28.0], [0.46, 0.44, 29.62], [2.47, 2.29, 28.95], [0.24, 3.91, 29.59], [2.28, 9.75, 7.15], [4.56, 11.29, 7.52], [2.28, 13.34, 8.21], [4.56, 15.33, 8.16], [4.56, 8.59, 9.0], [0.0, 11.55, 10.35], [2.28, 13.1, 11.08], [0.0, 15.21, 11.29], [4.56, 9.01, 11.79], [2.28, 10.52, 12.46], [2.28, 13.47, 13.84], [0.0, 14.98, 14.51], [0.0, 8.84, 14.88], [2.28, 10.91, 15.25], [0.0, 12.42, 15.92], [4.56, 15.37, 17.31], [0.0, 8.67, 17.98], [2.28, 10.74, 18.34], [4.56, 12.8, 18.71], [2.28, 14.32, 19.38], [4.56, 9.05, 20.77], [2.28, 10.56, 21.44], [0.0, 12.63, 21.81], [2.28, 14.7, 22.17], [0.0, 16.22, 22.84], [2.28, 10.95, 24.23], [4.53, 12.38, 25.38], [2.19, 14.33, 25.01], [2.31, 8.51, 25.57], [0.05, 9.81, 26.96], [4.35, 14.32, 27.5], [2.08, 14.49, 29.13], [0.52, 8.08, 29.78], [2.42, 10.05, 29.1], [0.7, 12.14, 30.27], [1.12, 10.55, 48.64], [1.96, 12.19, 48.85], [3.19, 8.91, 47.34], [4.27, 10.55, 47.31], [0.9, 10.55, 45.7], [2.01, 8.91, 45.72], [3.17, 8.91, 44.15], [4.28, 10.55, 44.15], [0.89, 10.55, 42.57], [2.0, 8.91, 42.57], [3.17, 12.19, 41.0], [4.28, 10.55, 40.99], [0.89, 10.55, 39.42], [2.0, 12.19, 39.42], [3.17, 8.91, 37.84], [4.28, 10.55, 37.84], [0.9, 10.55, 36.31], [2.0, 8.9, 36.27], [3.18, 8.91, 34.73], [4.27, 10.55, 34.76], [0.88, 10.55, 33.22], [2.01, 8.96, 33.13], [3.18, 9.1, 31.57], [4.35, 10.67, 31.65], [1.12, 13.84, 48.64], [1.96, 15.48, 48.85], [3.19, 12.19, 47.34], [4.27, 13.84, 47.31], [0.9, 13.84, 45.7], [2.01, 12.19, 45.72], [3.17, 12.19, 44.15], [4.28, 13.84, 44.15], [0.89, 13.84, 42.57], [2.0, 12.19, 42.57], [3.17, 15.48, 41.0], [4.28, 13.84, 40.99], [0.89, 13.84, 39.42], [2.0, 15.48, 39.42], [3.17, 12.19, 37.84], [4.28, 13.84, 37.84], [0.89, 13.86, 36.29], [1.98, 12.2, 36.3], [3.19, 12.21, 34.8], [4.27, 13.85, 34.73], [0.87, 13.85, 33.16], [1.94, 12.2, 33.25], [3.22, 12.16, 31.89], [4.3, 13.68, 31.6], [1.12, 0.69, 48.64], [1.96, 2.34, 48.85], [3.19, 15.48, 47.34], [4.27, 0.7, 47.31], [0.9, 0.69, 45.7], [2.01, 15.48, 45.72], [3.17, 15.48, 44.15], [4.28, 0.69, 44.15], [0.89, 0.69, 42.57], [2.0, 15.48, 42.57], [3.17, 2.34, 41.0], [4.28, 0.69, 40.99], [0.89, 0.69, 39.42], [2.0, 2.34, 39.42], [3.17, 15.48, 37.84], [4.28, 0.69, 37.84], [0.88, 0.7, 36.26], [2.0, 15.49, 36.25], [3.16, 15.49, 34.69], [4.29, 0.69, 34.66], [0.88, 0.64, 33.05], [2.01, 15.44, 33.08], [3.22, 15.32, 31.52], [4.24, 0.59, 31.52], [1.12, 3.98, 48.64], [1.96, 5.62, 48.85], [3.19, 2.34, 47.34], [4.27, 3.98, 47.31], [0.9, 3.98, 45.7], [2.01, 2.34, 45.72], [3.17, 2.34, 44.15], [4.28, 3.98, 44.15], [0.89, 3.98, 42.57], [2.0, 2.34, 42.57], [3.17, 5.62, 41.0], [4.28, 3.98, 40.99], [0.89, 3.98, 39.42], [2.0, 5.62, 39.42], [3.17, 2.34, 37.84], [4.28, 3.98, 37.84], [0.88, 3.97, 36.26], [2.01, 2.34, 36.24], [3.17, 2.33, 34.67], [4.3, 3.98, 34.65], [0.92, 3.98, 33.07], [1.99, 2.32, 33.05], [3.23, 2.28, 31.56], [4.25, 4.02, 31.55], [1.12, 7.26, 48.64], [1.96, 8.91, 48.85], [3.19, 5.62, 47.34], [4.27, 7.27, 47.31], [0.9, 7.27, 45.7], [2.01, 5.62, 45.72], [3.17, 5.62, 44.15], [4.28, 7.27, 44.15], [0.89, 7.27, 42.57], [2.0, 5.62, 42.57], [3.17, 8.91, 41.0], [4.28, 7.27, 40.99], [0.89, 7.27, 39.42], [2.0, 8.91, 39.42], [3.17, 5.62, 37.84], [4.28, 7.27, 37.84], [0.89, 7.26, 36.28], [2.0, 5.62, 36.25], [3.18, 5.63, 34.71], [4.3, 7.27, 34.68], [0.91, 7.34, 33.11], [2.0, 5.67, 33.06], [3.41, 5.72, 31.75], [4.26, 7.41, 31.56]], "relaxed_positions_A": [[4.56, 1.53, 7.15], [2.28, 3.07, 7.52], [4.56, 5.12, 8.21], [2.28, 7.11, 8.16], [2.28, 0.37, 9.0], [2.28, 3.33, 10.35], [4.56, 4.88, 11.08], [2.28, 7.0, 11.29], [2.28, 0.79, 11.79], [0.0, 2.31, 12.46], [4.56, 5.25, 13.84], [2.28, 6.77, 14.51], [2.28, 0.62, 14.88], [4.56, 2.69, 15.25], [2.28, 4.21, 15.92], [2.28, 7.15, 17.31], [2.28, 0.45, 17.98], [0.0, 2.52, 18.34], [2.28, 4.59, 18.71], [0.0, 6.1, 19.38], [2.28, 0.84, 20.77], [0.0, 2.35, 21.44], [2.28, 4.42, 21.81], [4.56, 6.49, 22.17], [2.28, 8.0, 22.84], [4.56, 2.73, 24.23], [2.29, 4.17, 24.83], [-0.01, 6.57, 25.24], [0.03, 0.09, 25.62], [2.31, 1.63, 26.26], [2.33, 4.91, 27.51], [0.03, 6.27, 28.13], [0.34, 0.47, 29.59], [2.43, 2.33, 28.99], [0.21, 3.95, 29.63], [2.28, 9.75, 7.15], [4.56, 11.29, 7.52], [2.28, 13.34, 8.21], [4.56, 15.33, 8.16], [4.56, 8.59, 9.0], [0.0, 11.55, 10.35], [2.28, 13.1, 11.08], [0.0, 15.21, 11.29], [4.56, 9.01, 11.79], [2.28, 10.52, 12.46], [2.28, 13.47, 13.84], [0.0, 14.98, 14.51], [0.0, 8.84, 14.88], [2.28, 10.91, 15.25], [0.0, 12.42, 15.92], [4.56, 15.37, 17.31], [0.0, 8.67, 17.98], [2.28, 10.74, 18.34], [4.56, 12.8, 18.71], [2.28, 14.32, 19.38], [4.56, 9.05, 20.77], [2.28, 10.56, 21.44], [0.0, 12.63, 21.81], [2.28, 14.7, 22.17], [0.0, 16.22, 22.84], [2.28, 10.95, 24.23], [4.52, 12.39, 25.38], [2.19, 14.36, 25.0], [2.25, 8.49, 25.58], [-0.03, 9.8, 26.85], [4.33, 14.34, 27.5], [2.04, 14.61, 29.14], [0.53, 8.25, 29.88], [2.51, 10.2, 29.23], [0.71, 12.21, 30.28], [1.14, 10.52, 48.67], [1.98, 12.16, 48.88], [3.21, 8.88, 47.37], [4.29, 10.52, 47.34], [0.92, 10.52, 45.73], [2.03, 8.88, 45.75], [3.19, 8.88, 44.18], [4.3, 10.52, 44.18], [0.91, 10.52, 42.6], [2.02, 8.88, 42.6], [3.19, 12.16, 41.03], [4.3, 10.52, 41.03], [0.91, 10.52, 39.45], [2.02, 12.16, 39.45], [3.19, 8.88, 37.87], [4.3, 10.52, 37.87], [0.92, 10.52, 36.33], [2.02, 8.87, 36.32], [3.21, 8.87, 34.77], [4.29, 10.52, 34.81], [0.91, 10.52, 33.26], [2.03, 8.91, 33.21], [3.2, 9.06, 31.66], [4.41, 10.59, 31.71], [1.14, 13.8, 48.67], [1.98, 15.45, 48.88], [3.21, 12.16, 47.37], [4.29, 13.81, 47.34], [0.92, 13.81, 45.73], [2.03, 12.16, 45.75], [3.19, 12.16, 44.18], [4.3, 13.8, 44.18], [0.91, 13.8, 42.6], [2.02, 12.16, 42.6], [3.19, 15.45, 41.03], [4.3, 13.8, 41.03], [0.91, 13.8, 39.45], [2.02, 15.45, 39.45], [3.19, 12.16, 37.87], [4.3, 13.8, 37.87], [0.91, 13.82, 36.31], [2.01, 12.17, 36.33], [3.2, 12.17, 34.8], [4.29, 13.81, 34.76], [0.87, 13.78, 33.16], [1.98, 12.15, 33.28], [3.17, 12.04, 31.81], [4.27, 13.6, 31.62], [1.14, 0.66, 48.67], [1.98, 2.3, 48.88], [3.21, 15.45, 47.37], [4.29, 0.66, 47.34], [0.92, 0.66, 45.73], [2.03, 15.45, 45.75], [3.19, 15.45, 44.18], [4.3, 0.66, 44.18], [0.91, 0.66, 42.6], [2.02, 15.45, 42.6], [3.19, 2.3, 41.03], [4.3, 0.66, 41.03], [0.91, 0.66, 39.45], [2.02, 2.31, 39.45], [3.19, 15.45, 37.87], [4.3, 0.66, 37.87], [0.9, 0.66, 36.27], [2.02, 15.46, 36.29], [3.17, 15.45, 34.69], [4.31, 0.65, 34.68], [0.89, 0.59, 33.05], [2.01, 15.39, 33.1], [3.22, 15.25, 31.53], [4.24, 0.55, 31.54], [1.14, 3.95, 48.67], [1.98, 5.59, 48.88], [3.21, 2.31, 47.37], [4.29, 3.95, 47.34], [0.92, 3.95, 45.73], [2.03, 2.31, 45.75], [3.19, 2.3, 44.18], [4.3, 3.95, 44.18], [0.91, 3.95, 42.6], [2.02, 2.31, 42.6], [3.19, 5.59, 41.03], [4.3, 3.95, 41.03], [0.91, 3.95, 39.45], [2.02, 5.59, 39.45], [3.19, 2.3, 37.87], [4.3, 3.95, 37.87], [0.9, 3.94, 36.28], [2.03, 2.3, 36.28], [3.19, 2.29, 34.68], [4.31, 3.95, 34.69], [0.94, 3.94, 33.09], [2.0, 2.28, 33.09], [3.24, 2.24, 31.58], [4.26, 3.98, 31.6], [1.14, 7.23, 48.67], [1.98, 8.88, 48.88], [3.21, 5.59, 47.37], [4.29, 7.23, 47.34], [0.92, 7.23, 45.73], [2.03, 5.59, 45.75], [3.19, 5.59, 44.18], [4.3, 7.23, 44.18], [0.91, 7.23, 42.6], [2.02, 5.59, 42.6], [3.19, 8.88, 41.03], [4.3, 7.23, 41.03], [0.91, 7.23, 39.45], [2.02, 8.88, 39.45], [3.19, 5.59, 37.87], [4.3, 7.23, 37.87], [0.91, 7.23, 36.3], [2.03, 5.58, 36.29], [3.2, 5.59, 34.73], [4.32, 7.23, 34.73], [0.93, 7.3, 33.15], [2.03, 5.63, 33.09], [3.42, 5.7, 31.75], [4.29, 7.39, 31.61]], "largest_force_eV_per_A": 0.051}, "notes_on_the_results": {"warnings": ["The joined cell has rearranged, moving an atom of Mg in Mg₃Sb₂ by 2.1 Å, and another search could end elsewhere."]}, "run_times": ["structure search with the learned potential PET-MAD and D3 (190 atoms): 419 s on 16 vCPUs (Intel Xeon).", "r²SCAN+rVV10 potentials and edges of a bulk crystal in our DFT code, 2 runs (2 to 5 atoms): 6 to 9 s each on 16 vCPUs (AMD EPYC).", "HSE06 band edges of a bulk crystal in our DFT code, 2 runs (2 to 5 atoms): 4 to 8 s each on 16 vCPUs (AMD EPYC).", "r²SCAN+rVV10 relaxation of a slab in our DFT code, 3 runs (70 to 190 atoms): 126 to 1,481 s each on 16 vCPUs (Intel Xeon).", "r²SCAN+rVV10 single point of a slab in our DFT code, 3 runs (70 to 190 atoms): 75 to 688 s each on 16 vCPUs (Intel Xeon)."]}